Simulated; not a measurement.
{"formula": "Pm(SeO3)Cl", "space_group": "Pnma", "property": "effective masses", "method": {"name": "r²SCAN without spin–orbit coupling or phonons, as the bare bands' conductivity masses, averaged over each edge's carriers at 300 K", "program": "Our DFT code and BoltzTraP2 26.3.1"}, "notes": ["A carrier's mass is the harmonic mean over directions.", "The distance to the next band is the least at one k-point, among the states within 0.1 eV of the edge.", "Real 4f levels, which are left out, can lie within the gap, and then take the place of a band edge.", "Coordinates of k are in the reciprocal axes of the conventional cell.", "The remaining notes are on the crystal's structure and ground state.", "Pm is calculated as trivalent, with its 4f electrons held in the core, so their moment and levels are left out. Its PAW file is pslibrary's, regenerated with an added f projector that was set by agreement with VASP.", "The gap in r²SCAN is usually too narrow, but the 4f levels that are left out, above all Pr's and Tb's, can really lie inside a wide gap, and make the real one narrower still."], "caution": "Some of these results are doubtful; see the notes after them.", "values": {"electron_mass_mₑ": 3.4, "electron_masses_by_direction_mₑ": {"along b": 1.6, "along c": 6.3, "along a": 12}, "electron_density_of_states_mass_mₑ": 12, "effective_density_of_conduction_states_at_300_K_per_cm3": 1.1e+21, "conduction_bottom_at": "near k = (0.5, 0.41, 0.5)", "distance_to_the_next_conduction_band_eV": 0.0, "hole_mass_mₑ": 6.4, "hole_masses_by_direction_mₑ": {"along a": 3.7, "along c": 9.7, "along b": 10}, "hole_density_of_states_mass_mₑ": 9.3, "effective_density_of_valence_states_at_300_K_per_cm3": 7.1e+20, "valence_top_at": "zone-boundary point k = (0.5, 0, 0)", "distance_to_the_next_valence_band_eV": 0.0}, "structure": {"cell": {"a": 7.409, "b": 7.152, "c": 9.03}, "sites": [["Pm", "4c", 0.1103, 0.25, 0.038], ["Se", "4c", 0.2134, 0.25, 0.6302], ["Cl", "4c", 0.4461, 0.25, 0.1818], ["O", "4c", 0.2521, 0.25, 0.8128], ["O", "8d", 0.1436, 0.5761, 0.0687]], "relaxed_in": "r²SCAN", "starting_structure": "a guess, made by putting other elements into another crystal's structure, and relaxing or resizing it with learned potentials"}, "ground_state": {"method": "r²SCAN", "program": "our DFT code", "energy_above_hull_meV_per_atom": 0, "magnetic_order_without_4f_moments": "none"}, "notes_on_the_results": {"notes": ["Two bands meet at the conduction bottom, to within 5 meV.", "Two bands meet at the valence top, to within 5 meV."], "on_the_method": {"known_error": "We have no test on bands as narrow as its electrons' and holes', whose masses depend strongly on the functional, and whose real carriers often hop as small polarons."}}, "run_times": {"this_property": ["Our DFT code, r²SCAN single point with band energies, 6 runs (24 atoms, 24 k-points): from 10 s (bands at 30 k-points) to 39 s (bands at 250 k-points) on 16 vCPUs, summing to 2.1 min.", "Our DFT code, r²SCAN single point with band energies (24 atoms, 24 k-points, bands at 2 k-points): 8 s on 4 vCPUs (AMD EPYC).", "BoltzTraP2, band interpolation and Boltzmann transport (24 atoms, 12 bands, 683 irreducible k-points): 18 s on 4 vCPUs (AMD EPYC).", "Together these used 36 vCPU-minutes."]}}